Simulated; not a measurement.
{"material": "amorphous Si₅₂Y₄₂Al₆ oxynitride with 12% N", "family": "silicate, aluminate and oxynitride glasses", "design": {"Al": 6, "Mg": 0, "Sr": 0, "La": 0, "Y": 42, "Sc": 0, "Ta": 0, "Ti": 0, "nitrogen": 12}, "nominal_atomic_percent": {"Si": 19.55, "Y": 15.79, "Al": 2.25, "O": 54.92, "N": 7.49}, "method": "One small cell of this glass, which a learned potential quenched from the melt. r²SCAN in the DFT code relaxed the atoms without spin, in a cell whose volume the potential had set, and HSE06 was run on the result. A gap lies between a cell's highest filled and lowest empty levels at Γ, so tail and defect states count. The formation energy is from the elements' crystals and O₂ and N₂ molecules, with no correction. The quench is many orders of magnitude faster than any real melt's, and the glass has no hydrogen or pores, so a deposited film may be denser or lighter. This composition may crystallise, unmix or lose nitrogen when it is really melted.", "check_against_measurements": "None of these values has been checked against measurements.", "atoms_in_the_cell": {"Al": 2, "N": 6, "O": 42, "Si": 15, "Y": 12}, "shows_crystalline_order": false, "formation_energy_ev_per_atom": -3.062, "r2scan_gap_ev": 4.345, "hse06_gap_ev": 5.264, "relaxation": {"converged": true, "steps": 6, "energy_change_ev": -0.078, "largest_force_left_ev_per_angstrom": 0.028}, "structure_from_the_learned_potential": {"cubic_cell_side_angstrom": 10.062, "positions_angstrom": {"Al": [[4.43, 4.741, 2.634], [2.535, 1.073, 1.106]], "N": [[6.707, 8.33, 7.367], [1.739, 0.408, 9.558], [1.982, 3.044, 8.457], [4.912, 0.045, 8.392], [7.227, 5.194, 5.854], [2.429, 3.022, 1.098]], "O": [[4.531, 7.466, 9.179], [9.473, 8.966, 9.141], [7.541, 2.716, 7.081], [1.816, 6.359, 5.74], [8.118, 5.56, 2.881], [6.961, 0.518, 2.65], [5.775, 1.798, 4.977], [5.141, 9.404, 5.524], [4.39, 3.081, 3.291], [5.481, 5.543, 3.757], [1.048, 1.096, 6.959], [8.599, 8.224, 1.847], [2.126, 9.19, 5.085], [2.712, 5.159, 2.79], [6.707, 1.357, 9.88], [8.124, 2.943, 3.295], [0.514, 7.029, 3.048], [4.952, 6.761, 5.908], [3.576, 4.994, 9.432], [4.534, 4.169, 5.759], [9.598, 7.239, 6.779], [8.593, 4.716, 8.186], [9.542, 6.295, 0.384], [1.53, 3.093, 3.971], [9.677, 4.226, 5.825], [7.123, 7.785, 4.651], [5.098, 5.737, 1.289], [6.749, 8.494, 9.999], [1.71, 8.179, 8.032], [4.562, 8.208, 2.968], [6.248, 5.53, 9.061], [2.468, 0.507, 2.744], [4.607, 2.668, 9.359], [9.547, 0.904, 2.474], [0.223, 4.204, 2.058], [9.635, 2.067, 9.191], [3.249, 1.933, 5.587], [8.162, 3.844, 0.8], [1.159, 5.55, 8.041], [8.595, 0.819, 4.881], [1.168, 8.177, 0.797], [4.316, 0.708, 0.976]], "Si": [[8.217, 1.294, 3.362], [4.492, 2.745, 4.903], [8.622, 4.14, 2.304], [1.768, 3.807, 2.536], [0.999, 1.62, 8.52], [4.85, 5.963, 9.732], [6.001, 8.035, 5.84], [8.261, 4.14, 6.643], [1.021, 8.927, 9.396], [5.675, 8.603, 8.741], [1.095, 6.872, 7.143], [3.134, 3.435, 9.616], [5.65, 5.363, 5.375], [9.961, 7.371, 1.558], [5.108, 1.094, 9.683]], "Y": [[8.345, 0.086, 0.657], [2.6, 7.463, 3.86], [4.746, 0.268, 3.257], [6.516, 7.29, 2.452], [1.007, 0.889, 4.33], [3.067, 10.043, 6.842], [1.767, 3.982, 6.277], [8.211, 7.019, 8.605], [6.977, 0.702, 6.383], [8.988, 6.394, 4.77], [0.174, 4.289, 9.664], [6.981, 3.448, 9.161]]}}, "structure_relaxed_by_dft": {"cubic_cell_side_angstrom": 10.062, "positions_angstrom": {"Al": [[4.436, 4.729, 2.648], [2.52, 1.041, 1.097]], "N": [[6.68, 8.303, 7.376], [1.745, 0.405, 9.519], [1.987, 3.027, 8.426], [4.887, 0.032, 8.403], [7.226, 5.214, 5.886], [2.404, 3.001, 1.085]], "O": [[4.524, 7.461, 9.201], [9.473, 8.96, 9.14], [7.551, 2.726, 7.095], [1.808, 6.378, 5.727], [8.13, 5.566, 2.887], [6.947, 0.537, 2.645], [5.818, 1.813, 5.002], [5.17, 9.422, 5.51], [4.417, 3.077, 3.318], [5.479, 5.552, 3.768], [1.026, 1.095, 6.927], [8.601, 8.234, 1.839], [2.178, 9.191, 5.079], [2.714, 5.151, 2.778], [6.7, 1.344, 9.87], [8.126, 2.95, 3.298], [0.514, 7.055, 3.046], [4.938, 6.774, 5.898], [3.542, 4.996, 9.45], [4.549, 4.172, 5.773], [9.601, 7.216, 6.804], [8.6, 4.724, 8.197], [9.563, 6.312, 0.374], [1.541, 3.07, 3.955], [9.671, 4.233, 5.833], [7.121, 7.78, 4.653], [5.103, 5.706, 1.285], [6.731, 8.489, 10.016], [1.711, 8.168, 8.021], [4.577, 8.225, 2.963], [6.211, 5.507, 9.03], [2.44, 0.466, 2.731], [4.603, 2.667, 9.358], [9.535, 0.917, 2.468], [0.228, 4.214, 2.066], [9.643, 2.072, 9.183], [3.284, 1.915, 5.574], [8.177, 3.845, 0.804], [1.186, 5.517, 8.015], [8.586, 0.823, 4.871], [1.172, 8.199, 0.801], [4.309, 0.729, 0.989]], "Si": [[8.208, 1.3, 3.356], [4.526, 2.747, 4.926], [8.626, 4.143, 2.316], [1.768, 3.8, 2.528], [0.986, 1.613, 8.49], [4.833, 5.951, 9.728], [5.993, 8.041, 5.839], [8.262, 4.148, 6.655], [1.023, 8.918, 9.386], [5.665, 8.604, 8.749], [1.096, 6.862, 7.141], [3.121, 3.43, 9.609], [5.652, 5.378, 5.387], [9.964, 7.383, 1.553], [5.102, 1.088, 9.688]], "Y": [[8.336, 0.08, 0.664], [2.596, 7.482, 3.831], [4.734, 0.278, 3.269], [6.511, 7.284, 2.449], [1.002, 0.894, 4.321], [3.065, 10.055, 6.848], [1.777, 4.017, 6.287], [8.202, 7.017, 8.608], [7.004, 0.71, 6.399], [8.974, 6.404, 4.789], [0.182, 4.286, 9.678], [6.983, 3.444, 9.177]]}}, "run_times": ["a learned potential's quench at 7 K/ps in LAMMPS, 4 melts to a run, 4 runs (399 atoms): 3,751 to 3,900 s each on 4 vCPUs (AMD EPYC).", "a learned potential's quench of 6 small cells in LAMMPS (80 atoms): 214 s on 4 vCPUs (AMD EPYC).", "r²SCAN relaxation, 6 runs (77 to 80 atoms): 21 to 57 s each on 16 vCPUs (AMD EPYC, Intel Xeon).", "r²SCAN single point, 6 runs (77 to 80 atoms): 7 to 15 s each on 16 vCPUs (AMD EPYC, Intel Xeon).", "HSE06 single point, 6 runs (77 to 80 atoms): 12 to 33 s each on 16 vCPUs (AMD EPYC, Intel Xeon)."]}